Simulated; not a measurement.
{"material": "I4₁/amd Zr₉S₂(001) on P2/c ScTaO₄(010)", "family": "metals on semiconductors and insulators", "design": {"substrate": "ScTaO4", "film": "Zr9S2", "fit": 1}, "method": "One abrupt interface between two stoichiometric slabs in vacuum, at 0 K, with the film strained to the substrate. Indices are on the axes of each space group's standard setting. Each crystal was relaxed beforehand in r²SCAN+rVV10 in VASP. The learned potential PET-MAD ranked its faces and endings, and with D3 chose the arrangement, and but for magnetic metals and some other magnets set the film's thinning and inner displacements and each slab's far face, which DFT holds as they are. r²SCAN+rVV10 in our DFT code (PAW, 480 eV, dipole correction) relaxed up to 6 Å on each side of the interface, and the same atoms of each slab alone, for up to three pairs of endings. The values are those of the pair with the highest work of separation less the cost of its two cuts, which is the potential's less what the bare slabs gain in DFT. Band edges are those of the unstrained bulk crystals in HSE06, plus any spin–orbit shift from r²SCAN in VASP, lined up by the atoms' potentials in each slab's middle, and followed to the interface along any field there.", "check_against_measurements": {"summary": "The barriers were compared with published measurements on 249 pairs, whatever face was measured and with a pair's two barriers related by its measured gap, and were 0.45 eV off for electrons and 0.53 for holes (root mean square), with the largest misses on wide gaps. Their differences between two substrates under one metal beat predicting none, though for electrons only narrowly without the gaps of over 5 eV, but those between two metals on one substrate didn't: they were 0.44 eV off against 0.38, though 70% of those measured at 0.2 eV or more had the right sign. The works were compared with those of 62 pairs, mostly from liquid drops on ceramics or glass and then raised by 28% (the median by which the solid metals' calculated surface energies exceed their liquids' measured surface tensions), and were 0.76 J/m² too high on average, most of all on nitrides, SiC and diamond, and their differences were worse than predicting none (1.04 against 0.54 J/m²). The dipole is unchecked. Where two metals' barriers were calculated to differ by 0.65 eV or more, the measured difference was typically a third of that, so a ranking of metals is the calculation's, and may not hold in real contacts. The 25 electron barriers that were calculated at 0.6 eV or less, with 1.5 eV or more for holes, were 0.5 eV too low on average. About a fifth of the library was added after this comparison: most of its magnets, ordered alloys and semimetals, every crystal of over 24 atoms, and those with Pr, Nd or a noble gas. Eleven electron barriers with those metals, seven of them Cr's, were then 0.77 eV off, or 0.43 without Cr on BN, which was 2.2 eV too low. Three more were stopped unfinished.", "properties": {"electron barrier": {"bar": "missed, with an error in a change of substrate of 0.63 eV, against a bar of 0.40 and 1.31 for predicting no change", "least_change_taken_as_resolved": "0.65 eV"}, "hole barrier": {"bar": "missed, with an error in a change of substrate of 0.80 eV, against a bar of 0.40 and 1.71 for predicting no change", "least_change_taken_as_resolved": "0.8 eV"}}, "failed": {"a barrier's change between two metals on one substrate": "an error of 0.44 eV, against a bar of 0.40 and 0.38 for predicting no change", "work of separation": "an error in a change of 1.04 J/m², against a bar of 0.45 and 0.54 for predicting no change"}}, "known_limit": "Against measurements of liquid metals on crystals with a gap, this method's works of separation did worse than predicting no change. They are those of ideal, clean faces, and can be many times the measured ones, above all on diamond, SiC and nitrides.", "warnings": ["Only those faces of Zr₉S₂ that have small cells were tried, so it may have one of lower energy.", "Nothing tests how far the two crystals would react in time, or whether this interface could be grown. Other faces, endings or oxygen contents can give very different values."], "substrate": {"formula": "ScTaO4", "space_group": "P2/c", "lattice_lengths_A": [4.803, 5.675, 5.108], "face": "(010)", "cells_in_the_ending": 1, "outer_planes_before_relaxing": "O₂, Sc at 0.4 Å, Ta at 1.2 Å, O₂ at 1.6 Å", "on_the_relaxed_bare_face": "each element's outermost atom lies at a depth of 0.0 Å for O, 0.6 Å for Sc and 1.1 Å for Ta", "hse06_gap_eV": 5.79, "r2scan_rvv10_gap_without_spin_orbit_coupling_eV": 4.66, "spin_orbit_coupling_included": true, "bare_ionisation_energy_eV": 8.11, "bare_electron_affinity_eV": 2.31}, "film": {"formula": "Zr9S2", "space_group": "I4_1/amd", "lattice_lengths_A": [9.785, 9.785, 19.189], "face": "(001)", "cells_in_the_ending": 1, "outer_planes_before_relaxing": "Zr₂, Zr₅ at 0.9 Å, Zr at 1.2 Å, Zr₂ at 2.0 Å", "on_the_relaxed_bare_face": "each element's outermost atom lies at a depth of 0.0 Å for Zr and 3.2 Å for S", "note": "The lattice lengths are the unstrained crystal's, and the bare levels the strained film's.", "bare_work_function_eV": 3.63}, "fit": "1 cell of Zr₉S₂(001) on 4 of ScTaO₄(010), with [010] along [100], in 98.1 Å² and 258 atoms; the film is strained by +4.7% and −2.1% in the plane and −0.7% along its normal", "values": {"electron_barrier_eV": 1.12, "hole_barrier_eV": 4.68, "work_of_separation_J_per_m2": 2.15, "shortest_distance_across_A": 2.18, "interface_dipole_eV": 0.2}, "standard_errors": {}, "definitions": {"electron_barrier_eV": "The substrate's conduction edge less the Fermi level.", "hole_barrier_eV": "The Fermi level less the substrate's valence edge.", "work_of_separation_J_per_m2": "The energy to part the interface into two relaxed slabs, with the film still strained.", "shortest_distance_across_A": "The shortest distance between an atom of the substrate and one of the film.", "interface_dipole_eV": "How far joining raises the film's levels against the substrate's, from where a common vacuum level puts them."}, "search": ["the learned potential PET-MAD, with D3's dispersion, relaxed 32 placings of 2 pairs of endings, and has a work of separation of 2.17 J/m² for this one", "ScTaO₄ ends, before relaxing and in one cell of its face, in O₂, Sc at 0.4 Å, Ta at 1.2 Å, O₂ at 1.6 Å", "Zr₉S₂ ends, before relaxing and in one cell of its face, in Zr₂, Zr₅ at 0.9 Å, Zr at 1.2 Å, Zr₂ at 2.0 Å"], "other_endings": ["in the same DFT with Zr₉S₂ ending in Zr₂, Zr₂ at 0.7 Å, S₄ at 1.1 Å, Zr₂ at 1.4 Å, which ranks 0.67 J/m² behind: electron barrier 0.98 eV, hole barrier 4.81 eV, dipole +0.34 eV and work of separation 1.50 J/m², with a bare work function of 3.64 eV for Zr₉S₂ and Zr–O nearest across (its joined cell's furthest atom, of Zr, moved 0.59 Å)"], "bonding": "shortest distance across 2.18 Å (Zr–O, the film's atom first); contacts within 1.17 times their covalent radii and 0.7 Å of both atoms' shortest: Zr–O 20.4 per nm² at 2.18–2.68 Å, Zr–Ta 2.0 per nm² at 2.74–2.75 Å, Zr–Sc 2.0 per nm² at 3.43 Å", "structure": {"cell_A": [[9.607, 0.0, 0.0], [0.26, 10.214, 0.0], [0.0, 0.0, 50.4]], "symbols": "O O Sc Ta O O O O Ta Sc O O O O Sc Ta O O O O Ta Sc O O O O Sc Ta O O O O Ta Sc O O O O Sc Ta O O O O Ta Sc O O O O Sc Ta O O O O Ta Sc O O O O Sc Ta O O O O Ta Sc O O O O Sc Ta O O O O Ta Sc O O O O Sc Ta O O O O Ta Sc O O O O Sc Ta O O O O Ta Sc O O O O Sc Ta O O O O Ta Sc O O O O Sc Ta O O O O Ta Sc O O O O Sc Ta O O O O Ta Sc O O O O Sc Ta O O O O Ta Sc O O O O Sc Ta O O O O Ta Sc O O O O Sc Ta O O O O Ta Sc O O O O Sc Ta O O O O Ta Sc O O Zr Zr Zr Zr S S S S Zr Zr Zr Zr Zr Zr Zr Zr Zr Zr Zr Zr Zr Zr Zr Zr Zr Zr S S S S Zr Zr Zr Zr Zr Zr Zr Zr Zr Zr Zr Zr Zr Zr Zr Zr Zr Zr S S S S Zr Zr Zr Zr Zr Zr Zr Zr Zr Zr Zr Zr Zr Zr", "substrate_atoms": 192, "positions_from_the_learned_potential_A": [[1.29, 2.29, 7.54], [3.56, 0.28, 7.54], [4.89, 3.84, 8.15], [2.42, 1.28, 8.62], [1.44, 4.84, 9.16], [3.54, 2.83, 9.16], [3.47, 0.29, 10.31], [1.39, 2.27, 10.31], [2.5, 3.83, 10.77], [4.84, 1.28, 11.53], [3.74, 3.02, 11.93], [1.25, 4.64, 11.93], [1.19, 2.07, 13.2], [3.68, 0.48, 13.2], [4.9, 3.83, 13.56], [2.43, 1.28, 14.38], [1.48, 4.78, 14.79], [3.52, 2.88, 14.79], [3.46, 0.33, 15.99], [1.41, 2.23, 15.99], [2.5, 3.83, 16.4], [4.84, 1.28, 17.22], [3.75, 3.04, 17.58], [1.25, 4.62, 17.58], [1.19, 2.07, 18.88], [3.68, 0.48, 18.88], [4.9, 3.83, 19.23], [2.43, 1.28, 20.06], [1.48, 4.78, 20.47], [3.52, 2.88, 20.47], [3.46, 0.33, 21.66], [1.41, 2.23, 21.66], [2.5, 3.83, 22.07], [4.84, 1.28, 22.9], [3.75, 3.04, 23.25], [1.25, 4.62, 23.25], [1.17, 2.12, 24.48], [3.67, 0.41, 24.36], [4.95, 3.84, 24.88], [2.43, 1.2, 25.5], [1.47, 4.76, 26.11], [3.58, 2.8, 26.05], [3.66, 0.3, 26.91], [1.56, 1.99, 27.21], [2.43, 3.71, 27.44], [4.82, 1.29, 28.12], [3.56, 2.74, 28.96], [0.95, 4.21, 28.72], [1.42, 7.39, 7.54], [3.69, 5.39, 7.54], [5.02, 8.94, 8.15], [2.55, 6.39, 8.62], [1.57, 9.95, 9.16], [3.67, 7.94, 9.16], [3.6, 5.4, 10.31], [1.52, 7.38, 10.31], [2.63, 8.94, 10.77], [4.97, 6.38, 11.53], [3.87, 8.13, 11.93], [1.38, 9.74, 11.93], [1.32, 7.18, 13.2], [3.81, 5.59, 13.2], [5.03, 8.94, 13.56], [2.56, 6.38, 14.38], [1.61, 9.89, 14.79], [3.65, 7.99, 14.79], [3.59, 5.43, 15.99], [1.54, 7.33, 15.99], [2.63, 8.94, 16.4], [4.97, 6.38, 17.22], [3.88, 8.14, 17.58], [1.38, 9.73, 17.58], [1.32, 7.18, 18.88], [3.81, 5.59, 18.88], [5.03, 8.94, 19.23], [2.56, 6.38, 20.06], [1.61, 9.89, 20.47], [3.65, 7.99, 20.47], [3.59, 5.43, 21.66], [1.54, 7.33, 21.66], [2.63, 8.94, 22.07], [4.97, 6.38, 22.9], [3.88, 8.14, 23.25], [1.38, 9.73, 23.25], [1.31, 7.19, 24.7], [3.8, 5.59, 24.77], [5.05, 8.93, 24.86], [2.53, 6.46, 25.88], [1.62, 9.86, 26.11], [3.69, 7.98, 26.14], [3.57, 5.29, 27.78], [1.7, 7.28, 27.73], [2.86, 9.08, 27.67], [5.16, 6.23, 28.84], [4.23, 8.08, 28.74], [1.43, 9.77, 28.95], [6.1, 2.29, 7.54], [8.36, 0.28, 7.54], [9.7, 3.84, 8.15], [7.23, 1.28, 8.62], [6.24, 4.84, 9.16], [8.35, 2.83, 9.16], [8.27, 0.29, 10.31], [6.19, 2.27, 10.31], [7.3, 3.83, 10.77], [0.03, 1.28, 11.53], [8.55, 3.02, 11.93], [6.06, 4.64, 11.93], [5.99, 2.07, 13.2], [8.48, 0.48, 13.2], [9.7, 3.83, 13.56], [7.24, 1.28, 14.38], [6.28, 4.78, 14.79], [8.33, 2.88, 14.79], [8.26, 0.33, 15.99], [6.21, 2.23, 15.99], [7.3, 3.83, 16.4], [9.64, 1.28, 17.22], [8.55, 3.04, 17.58], [6.06, 4.62, 17.58], [5.99, 2.07, 18.88], [8.48, 0.48, 18.88], [9.7, 3.83, 19.23], [7.24, 1.28, 20.06], [6.28, 4.78, 20.47], [8.33, 2.88, 20.47], [8.26, 0.33, 21.66], [6.21, 2.23, 21.66], [7.3, 3.83, 22.07], [9.64, 1.28, 22.9], [8.55, 3.04, 23.25], [6.06, 4.62, 23.25], [6.01, 2.07, 24.54], [8.48, 0.5, 24.51], [9.65, 3.83, 24.84], [7.22, 1.25, 25.71], [6.32, 4.7, 26.27], [8.51, 2.73, 26.3], [8.32, 0.05, 27.13], [6.29, 2.26, 27.25], [7.47, 3.79, 27.88], [0.03, 1.11, 28.06], [8.27, 2.32, 29.0], [6.17, 4.38, 29.23], [6.23, 7.39, 7.54], [8.49, 5.39, 7.54], [9.83, 8.94, 8.15], [7.36, 6.39, 8.62], [6.37, 9.95, 9.16], [8.48, 7.94, 9.16], [8.4, 5.4, 10.31], [6.32, 7.38, 10.31], [7.43, 8.94, 10.77], [0.16, 6.38, 11.53], [8.68, 8.13, 11.93], [6.19, 9.74, 11.93], [6.12, 7.18, 13.2], [8.61, 5.59, 13.2], [9.83, 8.94, 13.56], [7.37, 6.38, 14.38], [6.41, 9.89, 14.79], [8.46, 7.99, 14.79], [8.39, 5.43, 15.99], [6.34, 7.33, 15.99], [7.43, 8.94, 16.4], [9.77, 6.38, 17.22], [8.68, 8.14, 17.58], [6.19, 9.73, 17.58], [6.12, 7.18, 18.88], [8.61, 5.59, 18.88], [9.83, 8.94, 19.23], [7.37, 6.38, 20.06], [6.41, 9.89, 20.47], [8.46, 7.99, 20.47], [8.39, 5.43, 21.66], [6.34, 7.33, 21.66], [7.43, 8.94, 22.07], [9.77, 6.38, 22.9], [8.68, 8.14, 23.25], [6.19, 9.73, 23.25], [6.11, 7.14, 24.6], [8.6, 5.57, 24.56], [9.75, 8.95, 24.91], [7.35, 6.31, 25.76], [6.39, 9.88, 26.17], [8.47, 7.89, 26.23], [8.44, 5.39, 27.37], [6.37, 7.24, 27.41], [7.42, 8.82, 27.78], [9.61, 6.22, 28.86], [8.48, 8.05, 29.22], [6.43, 10.1, 28.95], [2.59, 7.64, 42.86], [2.51, 4.83, 42.86], [9.26, 6.24, 42.55], [5.44, 6.23, 42.56], [4.88, 8.92, 42.67], [0.3, 8.9, 42.69], [0.22, 3.55, 42.67], [4.79, 3.56, 42.69], [7.3, 3.72, 42.0], [7.4, 8.75, 42.0], [5.43, 1.13, 41.43], [9.01, 1.12, 41.43], [2.65, 9.87, 41.02], [2.45, 2.59, 41.02], [2.55, 6.23, 40.16], [0.24, 8.17, 40.13], [0.12, 4.31, 40.11], [4.86, 4.29, 40.12], [4.97, 8.15, 40.11], [7.35, 6.23, 40.11], [7.27, 2.56, 39.14], [7.44, 9.9, 39.14], [4.08, 1.14, 38.78], [0.76, 1.11, 38.79], [2.64, 8.55, 38.05], [2.46, 3.91, 38.06], [5.1, 3.44, 37.7], [9.46, 3.44, 37.69], [9.6, 9.02, 37.69], [5.25, 9.02, 37.69], [0.46, 6.27, 37.4], [4.64, 6.19, 37.4], [7.31, 4.51, 36.67], [7.4, 7.94, 36.67], [5.79, 1.11, 36.25], [8.65, 1.14, 36.25], [2.42, 1.13, 35.48], [0.89, 8.81, 35.32], [4.34, 8.76, 35.31], [4.21, 3.65, 35.31], [0.76, 3.7, 35.31], [2.55, 6.23, 35.13], [8.76, 6.25, 34.39], [5.95, 6.22, 34.39], [7.27, 2.86, 33.93], [7.43, 9.6, 33.94], [4.57, 1.11, 33.13], [0.25, 1.13, 33.15], [9.42, 3.91, 32.93], [5.15, 3.9, 32.96], [5.28, 8.56, 32.9], [9.55, 8.55, 32.96], [2.6, 9.08, 32.68], [2.48, 3.36, 32.69], [0.92, 6.22, 32.06], [4.19, 6.25, 32.07], [7.3, 4.87, 31.35], [7.4, 7.6, 31.41], [7.22, 1.12, 30.54], [5.01, 3.07, 30.62], [4.97, 9.29, 30.43], [9.68, 9.39, 30.61], [9.64, 3.22, 30.49], [2.45, 1.06, 30.41], [2.43, 7.75, 29.98], [2.64, 4.65, 30.01]], "relaxed_positions_A": [[1.29, 2.29, 7.54], [3.56, 0.28, 7.54], [4.89, 3.84, 8.15], [2.42, 1.28, 8.62], [1.44, 4.84, 9.16], [3.54, 2.83, 9.16], [3.47, 0.29, 10.31], [1.39, 2.27, 10.31], [2.5, 3.83, 10.77], [4.84, 1.28, 11.53], [3.74, 3.02, 11.93], [1.25, 4.64, 11.93], [1.19, 2.07, 13.2], [3.68, 0.48, 13.2], [4.9, 3.83, 13.56], [2.43, 1.28, 14.38], [1.48, 4.78, 14.79], [3.52, 2.88, 14.79], [3.46, 0.33, 15.99], [1.41, 2.23, 15.99], [2.5, 3.83, 16.4], [4.84, 1.28, 17.22], [3.75, 3.04, 17.58], [1.25, 4.62, 17.58], [1.19, 2.07, 18.88], [3.68, 0.48, 18.88], [4.9, 3.83, 19.23], [2.43, 1.28, 20.06], [1.48, 4.78, 20.47], [3.52, 2.88, 20.47], [3.46, 0.33, 21.66], [1.41, 2.23, 21.66], [2.5, 3.83, 22.07], [4.84, 1.28, 22.9], [3.75, 3.04, 23.25], [1.25, 4.62, 23.25], [1.16, 2.12, 24.48], [3.65, 0.41, 24.33], [4.96, 3.84, 24.92], [2.42, 1.19, 25.5], [1.48, 4.71, 26.1], [3.6, 2.75, 26.07], [3.69, 0.2, 26.83], [1.59, 1.91, 27.25], [2.41, 3.67, 27.5], [4.75, 1.31, 28.06], [3.58, 2.82, 28.96], [0.94, 4.2, 28.7], [1.42, 7.39, 7.54], [3.69, 5.39, 7.54], [5.02, 8.94, 8.15], [2.55, 6.39, 8.62], [1.57, 9.95, 9.16], [3.67, 7.94, 9.16], [3.6, 5.4, 10.31], [1.52, 7.38, 10.31], [2.63, 8.94, 10.77], [4.97, 6.38, 11.53], [3.87, 8.13, 11.93], [1.38, 9.74, 11.93], [1.32, 7.18, 13.2], [3.81, 5.59, 13.2], [5.03, 8.94, 13.56], [2.56, 6.38, 14.38], [1.61, 9.89, 14.79], [3.65, 7.99, 14.79], [3.59, 5.43, 15.99], [1.54, 7.33, 15.99], [2.63, 8.94, 16.4], [4.97, 6.38, 17.22], [3.88, 8.14, 17.58], [1.38, 9.73, 17.58], [1.32, 7.18, 18.88], [3.81, 5.59, 18.88], [5.03, 8.94, 19.23], [2.56, 6.38, 20.06], [1.61, 9.89, 20.47], [3.65, 7.99, 20.47], [3.59, 5.43, 21.66], [1.54, 7.33, 21.66], [2.63, 8.94, 22.07], [4.97, 6.38, 22.9], [3.88, 8.14, 23.25], [1.38, 9.73, 23.25], [1.31, 7.16, 24.7], [3.81, 5.57, 24.7], [5.05, 8.96, 24.92], [2.56, 6.39, 25.88], [1.63, 9.83, 26.09], [3.7, 7.93, 26.11], [3.55, 5.29, 27.62], [1.72, 7.25, 27.7], [2.86, 9.05, 27.65], [5.18, 6.25, 28.79], [4.2, 8.08, 28.72], [1.47, 9.68, 28.95], [6.1, 2.29, 7.54], [8.36, 0.28, 7.54], [9.7, 3.84, 8.15], [7.23, 1.28, 8.62], [6.24, 4.84, 9.16], [8.35, 2.83, 9.16], [8.27, 0.29, 10.31], [6.19, 2.27, 10.31], [7.3, 3.83, 10.77], [0.03, 1.28, 11.53], [8.55, 3.02, 11.93], [6.06, 4.64, 11.93], [5.99, 2.07, 13.2], [8.48, 0.48, 13.2], [9.7, 3.83, 13.56], [7.24, 1.28, 14.38], [6.28, 4.78, 14.79], [8.33, 2.88, 14.79], [8.26, 0.33, 15.99], [6.21, 2.23, 15.99], [7.3, 3.83, 16.4], [9.64, 1.28, 17.22], [8.55, 3.04, 17.58], [6.06, 4.62, 17.58], [5.99, 2.07, 18.88], [8.48, 0.48, 18.88], [9.7, 3.83, 19.23], [7.24, 1.28, 20.06], [6.28, 4.78, 20.47], [8.33, 2.88, 20.47], [8.26, 0.33, 21.66], [6.21, 2.23, 21.66], [7.3, 3.83, 22.07], [9.64, 1.28, 22.9], [8.55, 3.04, 23.25], [6.06, 4.62, 23.25], [6.01, 2.07, 24.5], [8.49, 0.47, 24.46], [9.62, 3.85, 24.88], [7.23, 1.23, 25.67], [6.28, 4.75, 26.27], [8.48, 2.74, 26.23], [8.34, 0.1, 27.07], [6.27, 2.26, 27.19], [7.4, 3.77, 27.85], [0.01, 1.07, 28.14], [8.28, 2.38, 28.94], [6.15, 4.41, 29.2], [6.23, 7.39, 7.54], [8.49, 5.39, 7.54], [9.83, 8.94, 8.15], [7.36, 6.39, 8.62], [6.37, 9.95, 9.16], [8.48, 7.94, 9.16], [8.4, 5.4, 10.31], [6.32, 7.38, 10.31], [7.43, 8.94, 10.77], [0.16, 6.38, 11.53], [8.68, 8.13, 11.93], [6.19, 9.74, 11.93], [6.12, 7.18, 13.2], [8.61, 5.59, 13.2], [9.83, 8.94, 13.56], [7.37, 6.38, 14.38], [6.41, 9.89, 14.79], [8.46, 7.99, 14.79], [8.39, 5.43, 15.99], [6.34, 7.33, 15.99], [7.43, 8.94, 16.4], [9.77, 6.38, 17.22], [8.68, 8.14, 17.58], [6.19, 9.73, 17.58], [6.12, 7.18, 18.88], [8.61, 5.59, 18.88], [9.83, 8.94, 19.23], [7.37, 6.38, 20.06], [6.41, 9.89, 20.47], [8.46, 7.99, 20.47], [8.39, 5.43, 21.66], [6.34, 7.33, 21.66], [7.43, 8.94, 22.07], [9.77, 6.38, 22.9], [8.68, 8.14, 23.25], [6.19, 9.73, 23.25], [6.12, 7.17, 24.62], [8.58, 5.6, 24.58], [9.76, 8.92, 24.95], [7.35, 6.38, 25.83], [6.43, 9.87, 26.12], [8.52, 7.89, 26.29], [8.44, 5.33, 27.35], [6.46, 7.26, 27.5], [7.54, 8.9, 27.93], [9.64, 6.19, 28.8], [8.52, 7.85, 29.28], [6.29, 10.12, 28.81], [2.57, 7.61, 42.87], [2.49, 4.8, 42.88], [9.24, 6.21, 42.57], [5.42, 6.2, 42.57], [4.86, 8.9, 42.69], [0.28, 8.87, 42.71], [0.2, 3.52, 42.69], [4.77, 3.53, 42.71], [7.28, 3.69, 42.02], [7.38, 8.72, 42.02], [5.41, 1.1, 41.45], [8.99, 1.09, 41.45], [2.63, 9.84, 41.03], [2.43, 2.56, 41.03], [2.53, 6.2, 40.17], [0.22, 8.14, 40.14], [0.1, 4.28, 40.12], [4.84, 4.26, 40.14], [4.95, 8.12, 40.12], [7.33, 6.2, 40.12], [7.25, 2.53, 39.16], [7.42, 9.87, 39.15], [4.06, 1.11, 38.8], [0.74, 1.08, 38.8], [2.62, 8.52, 38.07], [2.44, 3.88, 38.07], [5.08, 3.42, 37.71], [9.44, 3.41, 37.7], [9.58, 8.99, 37.71], [5.23, 9.0, 37.7], [0.44, 6.24, 37.42], [4.62, 6.16, 37.42], [7.29, 4.49, 36.68], [7.38, 7.92, 36.69], [5.78, 1.08, 36.27], [8.63, 1.11, 36.27], [2.4, 1.1, 35.5], [0.87, 8.78, 35.33], [4.32, 8.73, 35.32], [4.19, 3.63, 35.33], [0.74, 3.67, 35.32], [2.53, 6.2, 35.15], [8.74, 6.22, 34.41], [5.94, 6.21, 34.41], [7.26, 2.89, 33.95], [7.41, 9.51, 33.96], [4.56, 1.08, 33.2], [0.24, 1.1, 33.21], [9.4, 3.87, 32.94], [5.11, 3.83, 32.97], [5.26, 8.57, 32.89], [9.56, 8.58, 32.95], [2.61, 9.09, 32.66], [2.45, 3.3, 32.69], [0.92, 6.18, 32.11], [4.21, 6.24, 32.08], [7.28, 4.84, 31.4], [7.39, 7.57, 31.4], [7.19, 1.06, 30.43], [5.02, 3.03, 30.62], [4.99, 9.3, 30.43], [9.64, 9.37, 30.56], [9.62, 3.17, 30.52], [2.41, 1.05, 30.36], [2.47, 7.7, 30.02], [2.6, 4.66, 30.05]], "largest_force_eV_per_A": 0.078}, "run_times": ["structure search with the learned potential PET-MAD and D3 (258 atoms): 764 s on 16 vCPUs (AMD EPYC).", "r²SCAN+rVV10 potentials and edges of a bulk crystal in our DFT code (12 atoms): 5 s on 16 vCPUs (AMD EPYC).", "HSE06 band edges of a bulk crystal in our DFT code (12 atoms): 11 s on 16 vCPUs (AMD EPYC).", "r²SCAN+rVV10 relaxation of a slab in our DFT code, 5 runs (66 to 258 atoms): 72 to 2,926 s each on 16 vCPUs (AMD EPYC, Intel Xeon).", "r²SCAN+rVV10 single point of a slab in our DFT code, 2 runs (258 atoms): 498 to 557 s each on 60 vCPUs (Intel Xeon).", "r²SCAN+rVV10 single point of a slab in our DFT code, 3 runs (66 to 192 atoms): 83 to 164 s each on 16 vCPUs (AMD EPYC, Intel Xeon)."]}